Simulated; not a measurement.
{"title": "Ordered monolayers of R–SH (R = octyl) on bare WC(0001), ending in W", "method": "Plane-wave PAW DFT in VASP 6.6.1, at 0 K with no vibrations. rev-vdW-DF2 relaxed the structures, and r²SCAN+rVV10, optB88-vdW and BEEF-vdW are single points on those. The three vdW-DFs use VASP's recommended PAW datasets at 500 eV, and r²SCAN+rVV10 harder ones at 600 eV. The single points have real-space projectors, a dipole correction and on a metal a finer mesh of k-points than the relaxations. Smearing is Gaussian, of 0.15 eV on a metal and otherwise 0.03, and energies are extrapolated to none. At each density, rigid molecules with extended chains were packed from random starts, the learned potential PET-MAD-S with D3 relaxed and varied the best of those, and DFT relaxed the lowest few. The free molecule is the lowest of up to four conformers, with its chain extended.", "known_errors": "This kind of calculation missed our marks against measured monolayers, each of which was compared at its measured density, or else at the one with the lowest energy per molecule. For 33 layers the change of work function was off by 0.5 to 0.6 eV (69 to 87%, by the functional), mostly too negative, which is about as poor as guessing one value. Only 8 of those were measured from a clean face, and there rev-vdW-DF2 was off by 0.4 eV (56%). The tilts of 22 were off by 23° (109%), mostly too large. The thicknesses of 13 were off by 18%, and the densities of 18 by 19%, both mostly too small. The energies are unchecked. A second, harder search of 55 random layers found a packing over 0.1 eV lower for 3 of them, by up to 0.3 eV (16%). It moved their changes of work function, which depend strongly on the packing, by about 0.14 eV (12%) on average, and by up to 1.6 eV. Finer k-points moved 16 layers' energies by at most 0.02 eV (0.3% on average). The layer is a perfect crystal with at most three molecules in its cell, on a flat face. So small a cell can space the heads unevenly, which overstates a layer's crowding. A real layer has disordered chains, domains and pinholes, and may rebuild the face, as thiolates do on Cu, Ag and Au by binding adatoms. The search started from the stated form of the head, with acidic protons free to move, so another form may be lower. No barrier to forming the layer, or to its falling apart, was calculated. The energies leave out the entropy that a gas loses on binding, and any solvent, so they don't by themselves say which density forms. ", "face": {"name": "bare WC(0001), ending in W", "made": "The slab was cut from the bulk crystal, with 7 atomic layers, and W outermost on both sides. The lowest 3 are held at the bulk's places. It keeps the lattice constants of r²SCAN+rVV10, and was relaxed again in each layer's own cell."}, "molecule": {"formula": "C₈H₁₈S", "smiles": "SCCCCCCCC", "R": "octyl"}, "equation": "R–SH → RS* + ½ H₂", "notation": "* marks what is on the face, and a negative energy is downhill from the clean face and the gas. A tilt is from the face's normal, and the thickness runs from the clean face's highest atom to each molecule's highest, both other than H, and is averaged over the cell's molecules. The change of work function is that of the vacuum level over the face, against that under the slab.", "layers": [{"molecules_per_nm²": 5.47, "area_per_molecule_Å²": 18.3, "molecules_in_the_cell": 2, "k_points": "6×9", "energy_of_the_equation_per_molecule_eV": {"rev-vdW-DF2": -2.78, "r²SCAN+rVV10": -2.84, "optB88-vdW": -2.99, "BEEF-vdW": -2.12}, "energy_per_area_in_rev-vdW-DF2_eV_per_nm²": -15.2, "change_of_work_function_eV": {"rev-vdW-DF2": -2.39, "r²SCAN+rVV10": -2.62, "optB88-vdW": -2.34, "BEEF-vdW": -2.29}, "work_function_of_the_clean_slab_eV": {"rev-vdW-DF2": 5.11, "r²SCAN+rVV10": 5.15, "optB88-vdW": 5.08, "BEEF-vdW": 5.09}, "tilt_of_each_tail_degrees": [29, 31], "thickness_Å": 11.1, "gauche_bonds_within_the_cell's_tails": 0, "each_molecule's_bonds_to_the_face_Å": ["S–W 2.39, S–W 2.48, S–W 2.60", "S–W 2.40, S–W 2.43, S–W 2.55"], "packings_relaxed_with_the_potential": 80, "DFT's_other_packings_above_it_eV_per_molecule": [0.02, 0.05]}, {"molecules_per_nm²": 4.55, "area_per_molecule_Å²": 22.0, "molecules_in_the_cell": 1, "k_points": "9×9", "energy_of_the_equation_per_molecule_eV": {"rev-vdW-DF2": -3.12, "r²SCAN+rVV10": -3.23, "optB88-vdW": -3.27, "BEEF-vdW": -2.49}, "energy_per_area_in_rev-vdW-DF2_eV_per_nm²": -14.2, "change_of_work_function_eV": {"rev-vdW-DF2": -2.27, "r²SCAN+rVV10": -2.55, "optB88-vdW": -2.23, "BEEF-vdW": -2.21}, "work_function_of_the_clean_slab_eV": {"rev-vdW-DF2": 5.12, "r²SCAN+rVV10": 5.15, "optB88-vdW": 5.07, "BEEF-vdW": 5.09}, "tilt_of_each_tail_degrees": [38], "thickness_Å": 9.9, "gauche_bonds_within_the_cell's_tails": 0, "each_molecule's_bonds_to_the_face_Å": ["S–W 2.42, S–W 2.42, S–W 2.67"], "packings_relaxed_with_the_potential": 54, "DFT's_other_packings_above_it_eV_per_molecule": [0.07, 0.17]}, {"molecules_per_nm²": 3.9, "area_per_molecule_Å²": 25.6, "molecules_in_the_cell": 2, "k_points": "4×8", "energy_of_the_equation_per_molecule_eV": {"rev-vdW-DF2": -3.2, "r²SCAN+rVV10": -3.33, "optB88-vdW": -3.33, "BEEF-vdW": -2.61}, "energy_per_area_in_rev-vdW-DF2_eV_per_nm²": -12.5, "change_of_work_function_eV": {"rev-vdW-DF2": -2.17, "r²SCAN+rVV10": -2.41, "optB88-vdW": -2.14, "BEEF-vdW": -2.1}, "work_function_of_the_clean_slab_eV": {"rev-vdW-DF2": 5.13, "r²SCAN+rVV10": 5.15, "optB88-vdW": 5.1, "BEEF-vdW": 5.11}, "tilt_of_each_tail_degrees": [44, 44], "thickness_Å": 9.2, "gauche_bonds_within_the_cell's_tails": 0, "each_molecule's_bonds_to_the_face_Å": ["S–W 2.41, S–W 2.41, S–W 2.72", "S–W 2.42, S–W 2.43, S–W 2.66"], "packings_relaxed_with_the_potential": 80, "DFT's_other_packings_above_it_eV_per_molecule": [0.26]}], "between_the_densities": {"molecules_per_nm²_with_the_lowest_energy_per_molecule": {"rev-vdW-DF2": 3.9, "r²SCAN+rVV10": 3.9, "optB88-vdW": 3.9, "BEEF-vdW": 3.9}, "one_density_is_within_0.05_eV_of_the_lowest_in_every_method": true, "energy_of_each_added_molecule_eV": {"from 3.90 to 4.55 per nm²": {"rev-vdW-DF2": -2.6, "r²SCAN+rVV10": -2.6, "optB88-vdW": -2.9, "BEEF-vdW": -1.8}, "from 4.55 to 5.47 per nm²": {"rev-vdW-DF2": -1.1, "r²SCAN+rVV10": -0.9, "optB88-vdW": -1.6, "BEEF-vdW": -0.3}}, "note": "An added molecule's energy is a small difference between two layers, which magnifies their errors several times."}, "structure_of_one_layer": {"molecules_per_nm²": 4.55, "cell_Å": [[-2.518, -4.361, 0.0], [2.518, -4.361, 0.0], [0.0, 0.0, 42.0]], "atoms_Å": ["W 0.00 -5.81 1.00 held", "C -0.84 -1.45 2.42 held", "W 0.00 -5.81 3.83 held", "C -0.84 -1.46 5.27", "W 0.00 -5.81 6.69", "C -0.83 -1.46 8.12", "W 0.04 -5.85 9.50", "W 0.00 -2.91 1.00 held", "C 1.68 -2.91 2.42 held", "W 0.00 -2.91 3.83 held", "C 1.68 -2.91 5.27", "W -0.00 -2.91 6.69", "C 1.67 -2.90 8.12", "W 0.01 -2.89 9.50", "W 0.00 0.00 1.00 held", "C -0.84 -4.36 2.42 held", "W 0.00 0.00 3.83 held", "C -0.84 -4.36 5.27", "W -0.00 0.00 6.69", "C -0.84 -4.36 8.16", "W -0.04 0.02 9.50", "S -0.98 -4.60 11.31", "C -0.15 -3.24 12.36", "C 0.80 -3.96 13.31", "C 1.43 -3.05 14.36", "C 2.39 -3.82 15.26", "C 2.95 -3.02 16.43", "C 3.93 -3.83 17.28", "C 4.43 -3.09 18.52", "C 5.41 -3.92 19.35", "H -0.99 -2.74 12.85", "H 0.41 -2.48 11.78", "H 1.59 -4.45 12.71", "H 0.24 -4.77 13.82", "H 0.64 -2.58 14.98", "H 1.96 -2.22 13.86", "H 3.23 -4.22 14.64", "H 1.88 -4.72 15.66", "H 3.45 -2.11 16.06", "H 2.11 -2.67 17.07", "H 3.45 -4.78 17.60", "H 4.79 -4.13 16.66", "H 3.57 -2.80 19.15", "H 4.92 -2.15 18.21", "H 6.29 -4.23 18.75", "H 5.79 -3.36 20.23", "H 4.94 -4.84 19.73"]}, "run_times": ["rev-vdW-DF2 relaxation of a molecule in VASP, with the learned potential PET-MAD-S choosing the steps, 2 runs (27 atoms): 268 to 273 s each on 32 vCPUs (AMD EPYC).", "single points of a molecule in VASP, in rev-vdW-DF2, optB88-vdW, BEEF-vdW (27 atoms): 271 s on 32 vCPUs (AMD EPYC).", "single points of a molecule in VASP, in r²SCAN+rVV10 (27 atoms): 659 s on 32 vCPUs (AMD EPYC).", "rev-vdW-DF2 relaxation of a molecule in VASP, with the learned potential PET-MAD-S choosing the steps (2 atoms): 160 s on 8 vCPUs (AMD EPYC).", "single points of a molecule in VASP, in rev-vdW-DF2, optB88-vdW, BEEF-vdW (2 atoms): 206 s on 8 vCPUs (AMD EPYC).", "single points of a molecule in VASP, in r²SCAN+rVV10 (2 atoms): 183 s on 8 vCPUs (AMD EPYC).", "search over packings with the learned potential PET-MAD-S and D3, 2 runs (87 to 101 atoms): 527 to 674 s each on 32 vCPUs (AMD EPYC).", "rev-vdW-DF2 relaxation in VASP, with the learned potential PET-MAD-S choosing the steps, 6 runs (87 to 101 atoms): 1,240 to 7,436 s each on 32 vCPUs (AMD EPYC, Intel Xeon).", "rev-vdW-DF2 relaxation in VASP, with the learned potential PET-MAD-S choosing the steps, 10 runs (21 to 49 atoms): 730 to 4,989 s each on 16 vCPUs (AMD EPYC, Intel Xeon).", "single points in VASP, in rev-vdW-DF2, optB88-vdW, BEEF-vdW, 2 runs (87 to 101 atoms): 3,087 to 3,511 s each on 32 vCPUs (AMD EPYC, Intel Xeon).", "single points in VASP, in r²SCAN+rVV10, 6 runs (21 to 101 atoms): 2,112 to 6,054 s each on 32 vCPUs (AMD EPYC, Intel Xeon).", "single points in VASP, in rev-vdW-DF2, with spin, 2 runs (87 to 101 atoms): 1,077 to 1,113 s each on 32 vCPUs (Intel Xeon).", "single points in VASP, in rev-vdW-DF2, optB88-vdW, BEEF-vdW, 4 runs (21 to 49 atoms): 2,379 to 3,627 s each on 16 vCPUs (AMD EPYC).", "search over packings with the learned potential PET-MAD-S and D3 (47 atoms): 179 s on 16 vCPUs (Intel Xeon).", "single points in VASP, in rev-vdW-DF2, with spin (47 atoms): 659 s on 16 vCPUs (Intel Xeon)."]}